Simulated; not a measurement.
{"formula": "Cu3F8", "space_group": "P2_1/c", "property": "band gap", "method": {"name": "HSE06, without phonons or spin–orbit coupling", "program": "dft", "known_error": "In our tests on 44 magnetic insulators of 3d metals, HSE06 missed the measured gap, mostly an edge of absorption, by 0.7 eV on average, and was usually too wide."}, "notes": ["The least direct gap is taken within one spin.", "HSE06's band edges were sought on its k-mesh, at points where the ground state's bands lie at or near their edges, and where its own levels pointed to a narrower gap. So a place that symmetry doesn't fix is usually taken from those bands, and is only rough.", "Coordinates of k are in the reciprocal axes of the conventional cell.", "The remaining notes are on the crystal's structure and ground state.", "r²SCAN can choose the wrong magnetic order, or give one to a crystal that really has none."], "caution": "The crystal's structure or ground state is in some doubt; see the notes after the results.", "values": {"band_gap_eV": 2.46, "gap_type": "indirect", "valence_top_at": "zone-boundary point k = (0.5, 0.5, −0.5)", "conduction_bottom_at": "zone-boundary point k = (0, 0, 0.5)", "least_direct_gap_eV": 2.51, "least_direct_gap_at": "near k = (0.05, 0, −0.45)"}, "structure": {"cell": {"a": 5.009, "b": 11.228, "c": 5.084, "beta": 115.96}, "sites": [["Cu", "2a", 0, 0, 0], ["Cu", "4e", 0.373, 0.1853, 0.6144], ["F", "4e", -0.1009, 0.5783, 0.1497], ["F", "4e", 0.1599, 0.1843, 0.851], ["F", "4e", 0.405, 0.6975, 0.1051], ["F", "4e", 0.6205, 0.0642, 0.8473]], "relaxed_in": "r²SCAN", "starting_structure": "a guess, made by putting other elements into another crystal's structure, and relaxing or resizing it with learned potentials"}, "ground_state": {"method": "r²SCAN", "program": "dft", "energy_above_hull_meV_per_atom": 20, "band_gap_eV": 0.63, "magnetic_order": "ferrimagnetic"}, "notes_on_the_results": {"notes": ["Both edges belong to the minority spin.", "The remaining notes are on the crystal's structure and ground state.", "The crystal's relaxation moved far from the starting structure."]}, "run_times": {"this_property": ["HSE06 single point with band energies (22 atoms, 32 k-points, bands at 3 k-points, spin-polarised): 92 s on 16 vCPUs (AMD EPYC)."]}}